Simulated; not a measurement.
{"material": "Fm-3m Cu(110) on F-43m AlSb(110)", "family": "metals on semiconductors and insulators", "design": {"substrate": "AlSb", "film": "Cu", "fit": 1}, "method": "One abrupt interface between two stoichiometric slabs in vacuum, at 0 K, with the film strained to the substrate. Indices are on the axes of each space group's standard setting. Each crystal was relaxed beforehand in r²SCAN+rVV10 in VASP. The learned potential PET-MAD ranked its faces and endings, and with D3 chose the arrangement, and but for magnetic metals and some other magnets set the film's thinning and inner displacements and each slab's far face, which DFT holds as they are. r²SCAN+rVV10 in our DFT code (PAW, 480 eV, dipole correction) relaxed up to 6 Å on each side of the interface, and the same atoms of each slab alone, for up to three pairs of endings. The values are those of the pair with the highest work of separation less the cost of its two cuts, which is the potential's less what the bare slabs gain in DFT. Band edges are those of the unstrained bulk crystals in HSE06, plus any spin–orbit shift from r²SCAN in VASP, lined up by the atoms' potentials in each slab's middle, and followed to the interface along any field there.", "check_against_measurements": {"summary": "The barriers were compared with published measurements on 249 pairs, whatever face was measured and with a pair's two barriers related by its measured gap, and were 0.45 eV off for electrons and 0.53 for holes (root mean square), with the largest misses on wide gaps. Their differences between two substrates under one metal beat predicting none, though for electrons only narrowly without the gaps of over 5 eV, but those between two metals on one substrate didn't: they were 0.44 eV off against 0.38, though 70% of those measured at 0.2 eV or more had the right sign. The works were compared with those of 62 pairs, mostly from liquid drops on ceramics or glass and then raised by 28% (the median by which the solid metals' calculated surface energies exceed their liquids' measured surface tensions), and were 0.76 J/m² too high on average, most of all on nitrides, SiC and diamond, and their differences were worse than predicting none (1.04 against 0.54 J/m²). The dipole is unchecked. Where two metals' barriers were calculated to differ by 0.65 eV or more, the measured difference was typically a third of that, so a ranking of metals is the calculation's, and may not hold in real contacts. The 25 electron barriers that were calculated at 0.6 eV or less, with 1.5 eV or more for holes, were 0.5 eV too low on average. About a fifth of the library was added after this comparison: most of its magnets, ordered alloys and semimetals, every crystal of over 24 atoms, and those with Pr, Nd or a noble gas. Eleven electron barriers with those metals, seven of them Cr's, were then 0.77 eV off, or 0.43 without Cr on BN, which was 2.2 eV too low. Three more were stopped unfinished.", "properties": {"electron barrier": {"bar": "missed, with an error in a change of substrate of 0.63 eV, against a bar of 0.40 and 1.31 for predicting no change", "least_change_taken_as_resolved": "0.65 eV"}, "hole barrier": {"bar": "missed, with an error in a change of substrate of 0.80 eV, against a bar of 0.40 and 1.71 for predicting no change", "least_change_taken_as_resolved": "0.8 eV"}}, "failed": {"a barrier's change between two metals on one substrate": "an error of 0.44 eV, against a bar of 0.40 and 0.38 for predicting no change", "work of separation": "an error in a change of 1.04 J/m², against a bar of 0.45 and 0.54 for predicting no change"}}, "known_limit": "Against measurements of liquid metals on crystals with a gap, this method's works of separation did worse than predicting no change. They are those of ideal, clean faces, and can be many times the measured ones, above all on diamond, SiC and nitrides. Our DFT code often warns that a k-mesh, which is shifted off Γ, lacks the crystal's symmetry. For 107 bulk crystals with that warning, the HSE06 gaps were within 0.1 eV of VASP's. Its effect on the slabs is untested.", "warnings": ["Nothing tests how far the two crystals would react in time, or whether this interface could be grown. Other faces, endings or oxygen contents can give very different values."], "substrate": {"formula": "AlSb", "space_group": "F-43m", "lattice_lengths_A": [6.165, 6.165, 6.165], "face": "(110)", "cells_in_the_ending": 1, "outer_planes_before_relaxing": "AlSb, AlSb at 2.2 Å", "on_the_relaxed_bare_face": "each element's outermost atom lies at a depth of 0.0 Å for Sb and 0.8 Å for Al", "hse06_gap_eV": 1.55, "r2scan_rvv10_gap_without_spin_orbit_coupling_eV": 1.45, "spin_orbit_coupling_included": true, "bare_ionisation_energy_eV": 5.07, "bare_electron_affinity_eV": 3.51}, "film": {"formula": "Cu", "space_group": "Fm-3m", "lattice_lengths_A": [3.569, 3.569, 3.569], "face": "(110)", "cells_in_the_ending": 1, "outer_planes_before_relaxing": "Cu, Cu at 1.3 Å, Cu at 2.5 Å", "note": "The lattice lengths are the unstrained crystal's, and the bare levels the strained film's.", "bare_work_function_eV": 4.55}, "fit": "3 cells of Cu(110) on 1 of AlSb(110), with [1-1-2] along [1-10], in 26.9 Å² and 52 atoms; the film is strained by −0.3% and −0.3% in the plane and +0.4% along its normal", "values": {"electron_barrier_eV": 0.88, "hole_barrier_eV": 0.67, "work_of_separation_J_per_m2": 2.2, "shortest_distance_across_A": 2.47, "interface_dipole_eV": 0.16}, "standard_errors": {}, "definitions": {"electron_barrier_eV": "The substrate's conduction edge less the Fermi level.", "hole_barrier_eV": "The Fermi level less the substrate's valence edge.", "work_of_separation_J_per_m2": "The energy to part the interface into two relaxed slabs, with the film still strained.", "shortest_distance_across_A": "The shortest distance between an atom of the substrate and one of the film.", "interface_dipole_eV": "How far joining raises the film's levels against the substrate's, from where a common vacuum level puts them."}, "search": ["the learned potential PET-MAD, with D3's dispersion, relaxed 32 placings, and has a work of separation of 2.34 J/m² for this one", "AlSb ends, before relaxing and in one cell of its face, in AlSb, AlSb at 2.2 Å"], "other_endings": [], "bonding": "shortest distance across 2.47 Å (Cu–Al, the film's atom first); contacts within 1.17 times their covalent radii and 0.7 Å of both atoms' shortest: Cu–Al 18.6 per nm² at 2.47–2.60 Å, Cu–Sb 18.6 per nm² at 2.61–2.82 Å", "structure": {"cell_A": [[4.359, 0.0, 0.0], [0.0, 6.165, 0.0], [0.0, 0.0, 48.0]], "symbols": "Al Sb Al Sb Al Sb Al Sb Al Sb Al Sb Al Sb Al Sb Al Sb Al Sb Al Sb Cu Cu Cu Cu Cu Cu Cu Cu Cu Cu Cu Cu Cu Cu Cu Cu Cu Cu Cu Cu Cu Cu Cu Cu Cu Cu Cu Cu Cu Cu", "substrate_atoms": 22, "positions_from_the_learned_potential_A": [[4.35, 0.49, 7.45], [2.18, 1.73, 6.64], [2.18, 3.06, 8.97], [0.0, 4.61, 9.11], [4.36, 0.02, 11.27], [2.18, 1.57, 11.22], [2.18, 3.08, 13.43], [0.0, 4.62, 13.43], [0.0, 0.0, 15.61], [2.18, 1.54, 15.61], [2.18, 3.08, 17.78], [0.0, 4.62, 17.78], [0.0, 0.0, 19.96], [2.18, 1.54, 19.96], [2.18, 3.08, 22.14], [0.0, 4.62, 22.14], [4.36, 0.0, 24.31], [2.18, 1.52, 24.3], [2.16, 3.12, 26.4], [4.34, 4.63, 26.49], [0.36, 5.65, 28.92], [1.96, 1.73, 28.67], [3.33, 3.68, 41.36], [1.15, 3.68, 40.22], [3.33, 3.69, 38.92], [1.15, 3.68, 37.68], [3.33, 3.68, 36.44], [1.15, 3.68, 35.2], [3.33, 3.68, 33.94], [1.16, 3.69, 32.72], [3.35, 3.71, 31.42], [1.18, 3.7, 30.22], [0.42, 5.74, 41.36], [2.61, 5.74, 40.22], [0.43, 5.74, 38.92], [2.6, 5.74, 37.68], [0.43, 5.74, 36.44], [2.6, 5.74, 35.19], [0.42, 5.75, 33.95], [2.6, 5.74, 32.7], [0.41, 5.71, 31.44], [2.59, 5.75, 30.18], [1.88, 1.63, 41.36], [4.06, 1.63, 40.22], [1.88, 1.63, 38.92], [4.06, 1.63, 37.68], [1.88, 1.63, 36.44], [4.06, 1.63, 35.19], [1.88, 1.63, 33.95], [4.07, 1.63, 32.68], [1.89, 1.66, 31.47], [4.09, 1.63, 30.16]], "relaxed_positions_A": [[4.35, 0.49, 7.45], [2.18, 1.73, 6.64], [2.18, 3.06, 8.97], [0.0, 4.61, 9.11], [4.36, 0.02, 11.27], [2.18, 1.57, 11.22], [2.18, 3.08, 13.43], [0.0, 4.62, 13.43], [0.0, 0.0, 15.61], [2.18, 1.54, 15.61], [2.18, 3.08, 17.78], [0.0, 4.62, 17.78], [0.0, 0.0, 19.96], [2.18, 1.54, 19.96], [2.18, 3.08, 22.14], [0.0, 4.62, 22.14], [4.36, 0.01, 24.31], [2.18, 1.52, 24.29], [2.16, 3.11, 26.4], [4.34, 4.64, 26.49], [0.37, 5.62, 28.94], [1.92, 1.72, 28.69], [3.34, 3.69, 41.44], [1.16, 3.69, 40.3], [3.34, 3.69, 39.0], [1.16, 3.69, 37.76], [3.34, 3.69, 36.52], [1.16, 3.69, 35.26], [3.34, 3.69, 34.0], [1.16, 3.69, 32.78], [3.35, 3.7, 31.46], [1.19, 3.69, 30.26], [0.43, 5.74, 41.44], [2.61, 5.74, 40.3], [0.43, 5.75, 39.0], [2.61, 5.74, 37.76], [0.43, 5.74, 36.52], [2.61, 5.74, 35.26], [0.43, 5.75, 34.01], [2.61, 5.74, 32.75], [0.43, 5.72, 31.48], [2.6, 5.74, 30.21], [1.88, 1.63, 41.44], [4.06, 1.63, 40.3], [1.89, 1.64, 39.0], [4.06, 1.63, 37.76], [1.88, 1.63, 36.52], [4.06, 1.64, 35.26], [1.89, 1.63, 34.01], [4.07, 1.64, 32.72], [1.88, 1.66, 31.51], [4.06, 1.64, 30.18]], "largest_force_eV_per_A": 0.014}, "run_times": ["structure search with the learned potential PET-MAD and D3 (52 atoms): 104 s on 16 vCPUs (AMD EPYC).", "r²SCAN+rVV10 potentials and edges of a bulk crystal in our DFT code (2 atoms): 8 s on 16 vCPUs (AMD EPYC).", "HSE06 band edges of a bulk crystal in our DFT code (2 atoms): 15 s on 16 vCPUs (AMD EPYC).", "r²SCAN+rVV10 relaxation of a slab in our DFT code, 3 runs (22 to 52 atoms): 31 to 103 s each on 16 vCPUs (AMD EPYC, Intel Xeon).", "r²SCAN+rVV10 single point of a slab in our DFT code, 3 runs (22 to 52 atoms): 30 to 92 s each on 16 vCPUs (AMD EPYC)."]}